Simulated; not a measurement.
{"material": "Ia-3 Ho₂O₃(100) on P2₁/m Zn₃Mo₂O₉(001)", "family": "junctions of semiconductors and insulators", "design": {"substrate": "Zn3Mo2O9", "film": "Ho2O3", "fit": 1}, "method": "One abrupt interface between two stoichiometric slabs in vacuum, at 0 K, with the film strained to the substrate. Indices are on the axes of each space group's standard setting. Each crystal was relaxed beforehand in r²SCAN+rVV10 in VASP. The learned potential PET-MAD ranked its faces and endings, and with D3 chose the arrangement, and but for magnetic metals and some other magnets set the film's thinning and inner displacements and each slab's far face, which DFT holds as they are. r²SCAN+rVV10 in our DFT code (PAW, 480 eV, dipole correction) relaxed up to 6 Å on each side of the interface, and the same atoms of each slab alone, for up to three pairs of endings. The values are those of the pair with the highest work of separation less the cost of its two cuts, which is the potential's less what the bare slabs gain in DFT. Band edges are those of the unstrained bulk crystals in HSE06, plus any spin–orbit shift from r²SCAN in VASP, lined up by the atoms' potentials in each slab's middle, and followed to the interface along any field there.", "check_against_measurements": {"summary": "The valence offsets were compared with published measurements on 103 pairs, whatever face was measured, and the conduction offsets on 40, many of them derived from measured gaps. They were 0.91 and 0.93 eV off (root mean square). Half of the valence offsets were within 0.38 eV, but 19 missed by over 1 eV, and the worst by 3.9 eV. Sorted afterwards, those with a face that is said to be made neutral by a partly filled plane, or with a warning of a field, did no better than predicting no change, and those with a gap of over 6 eV were about 1.2 eV off. The work and the dipole are unchecked. About a fifth of the library was added after this comparison: most of its magnets, ordered alloys and semimetals, every crystal of over 24 atoms, and those with Pr, Nd or a noble gas.", "properties": {"valence offset": {"bar": "missed, with a mean error in a change of 0.92 eV, against a bar of 0.35 and 1.76 for predicting no change", "least_change_taken_as_resolved": "0.95 eV"}, "conduction offset": {"bar": "missed, with a mean error in a change of 0.70 eV, against a bar of 0.35 and 1.42 for predicting no change", "least_change_taken_as_resolved": "0.95 eV"}}}, "known_limit": "Where our DFT code holds a lanthanide's 4f shell in the core, it uses pslibrary's PAW files with an added f projector. That projector was set by agreement with VASP, so a repeat in VASP isn't wholly independent.", "warnings": ["The 4f electrons of Ho are held in the core, as for a trivalent atom, by pslibrary's PAW files with an added f projector that was set by agreement with VASP.", "Only those faces of Zn₃Mo₂O₉ that have small cells were tried, so it may have one of lower energy.", "Only those faces of Ho₂O₃ that have small cells were tried, so it may have one of lower energy.", "Nothing tests how far the two crystals would react in time, or whether this interface could be grown. Other faces, endings or oxygen contents can give very different values."], "caution": "Some of these results are doubtful; see the notes after them.", "substrate": {"formula": "Zn3Mo2O9", "space_group": "P2_1/m", "lattice_lengths_A": [7.721, 7.091, 8.348], "face": "(001)", "cells_in_the_ending": 1, "outer_planes_before_relaxing": "O, Zn₂O₄ at 0.4 Å, Mo₂O at 0.9 Å, O₂ at 2.4 Å", "on_the_relaxed_bare_face": "each element's outermost atom lies at a depth of 0.0 Å for O, 0.4 Å for Zn and 0.7 Å for Mo", "hse06_gap_eV": 4.4, "r2scan_rvv10_gap_without_spin_orbit_coupling_eV": 3.17, "spin_orbit_coupling_included": true, "bare_ionisation_energy_eV": 7.66, "bare_electron_affinity_eV": 3.25}, "film": {"formula": "Ho2O3", "space_group": "Ia-3", "lattice_lengths_A": [10.5, 10.5, 10.5], "face": "(100)", "cells_in_the_ending": 1, "outer_planes_before_relaxing": "O₂, Ho₂ at 1.3 Å, Ho₂ at 1.6 Å, O₆ at 2.4 Å (the cut goes through a plane of O₈, and leaves it partly filled, with O₂)", "on_the_relaxed_bare_face": "each element's outermost atom lies at a depth of 0.0 Å for O and 1.1 Å for Ho", "note": "The lattice lengths are the unstrained crystal's, and the bare levels the strained film's.", "hse06_gap_eV": 5.54, "r2scan_rvv10_gap_without_spin_orbit_coupling_eV": 4.48, "spin_orbit_coupling_included": true, "bare_ionisation_energy_eV": 7.53, "bare_electron_affinity_eV": 1.99}, "fit": "1 cell of Ho₂O₃(100) on 2 of Zn₃Mo₂O₉(001), with [001] along [1-10], in 109.5 Å² and 328 atoms; the film is strained by +4.0% and −4.5% in the plane and +0.2% along its normal", "values": {"valence_offset_eV": 0.44, "conduction_offset_eV": 1.57, "work_of_separation_J_per_m2": 1.37, "shortest_distance_across_A": 1.94, "interface_dipole_eV": 0.31, "alignment": "staggered (type II), with the lower conduction edge in Zn₃Mo₂O₉ and the higher valence edge in Ho₂O₃"}, "standard_errors": {"work_of_separation_J_per_m2": 0.04, "valence_offset_eV": 0.35, "conduction_offset_eV": 0.35, "interface_dipole_eV": 0.29, "shortest_distance_across_A": 0.06}, "definitions": {"valence_offset_eV": "The film's valence edge less the substrate's.", "conduction_offset_eV": "The film's conduction edge less the substrate's.", "work_of_separation_J_per_m2": "The energy to part the interface into two relaxed slabs, with the film still strained.", "shortest_distance_across_A": "The shortest distance between an atom of the substrate and one of the film.", "interface_dipole_eV": "How far joining raises the film's levels against the substrate's, from where a common vacuum level puts them.", "standard_errors": "Rough allowances for tied endings, a field in a slab, charge in r²SCAN's bands or a semimetal's gap on the k-mesh. They aren't statistical, and leave out the method's own error."}, "search": ["the learned potential PET-MAD, with D3's dispersion, relaxed 96 placings of 6 pairs of endings, and has a work of separation of 1.32 J/m² for this one", "Zn₃Mo₂O₉ ends, before relaxing and in one cell of its face, in O, Zn₂O₄ at 0.4 Å, Mo₂O at 0.9 Å, O₂ at 2.4 Å", "Ho₂O₃ ends, before relaxing and in one cell of its face, in O₂, Ho₂ at 1.3 Å, Ho₂ at 1.6 Å, O₆ at 2.4 Å (the cut goes through a plane of O₈, and leaves it partly filled, with O₂)", "the potential has no spin, and was given Y in place of Ho"], "other_endings": ["in the same DFT with Zn₃Mo₂O₉ ending in O₂, Mo₂O at 1.9 Å, Zn₂O₄ at 2.4 Å, O at 2.8 Å (the cut goes through a plane of O₃, and leaves it partly filled, with O₂), which ranks 0.05 J/m² behind: valence offset +1.13 eV, conduction offset +2.26 eV, dipole −0.27 eV and work of separation 1.29 J/m², with a bare ionisation energy of 8.92 eV for Zn₃Mo₂O₉ and O–Zn nearest across (its joined cell's furthest atom, of O, moved 1.36 Å; less sure, for a rearranged joined cell)", "in the same DFT with Ho₂O₃ ending in O, Ho₂ at 1.3 Å, Ho₂ at 1.6 Å, O₇ at 2.5 Å (the cut goes through a plane of O₈, and leaves it partly filled, with O), which ranks 0.20 J/m² behind: valence offset +0.73 eV, conduction offset +1.86 eV, dipole −1.37 eV and work of separation 1.39 J/m², with a bare ionisation energy of 5.56 eV for Ho₂O₃ and O–Zn nearest across (its joined cell's furthest atom, of Zn, moved 2.26 Å; less sure, for states deep in a bare slab's gap, a rearranged joined cell, a rearranged bare slab and the start of a reaction or of mixing)", "another pair of endings ties with the first, in this ranking or in the potential's alone, so its values could have come first"], "bonding": "shortest distance across 1.94 Å (O–Zn, the film's atom first); contacts within 1.17 times their covalent radii and 0.7 Å of both atoms' shortest: O–Zn 1.8 per nm² at 1.94–1.95 Å, O–Mo 1.8 per nm² at 1.97–2.01 Å, Ho–O 9.1 per nm² at 2.27–2.67 Å", "structure": {"cell_A": [[7.091, 7.721, 0.0], [-7.091, 7.721, 0.0], [0.0, 0.0, 60.48]], "symbols": "O Zn Zn O O O O Zn O O Zn O Mo Mo O O O O Mo Mo O Zn O O Zn O O O O Zn Zn O O O O Zn O O Zn O Mo Mo O O O O Mo Mo O Zn O O Zn O O O O Zn Zn O O O O Zn O O Zn O Mo Mo O O O O Mo Mo O Zn O O Zn O O O O Zn Zn O O O O Zn O O Zn O Mo Mo O O O O Mo Mo O Zn O O Zn O O O O Zn Zn O O O O Zn O O Zn O Mo Mo O O O O Mo Mo O Zn O O Zn O O O O Zn Zn O O O O Zn O O Zn O Mo Mo O O O O Mo Mo O Zn O O Zn O O O O O Ho Ho Ho Ho O O O O O O O O O O Ho Ho Ho Ho Ho Ho Ho Ho O O O O O O O O O O O O Ho Ho Ho Ho Ho Ho Ho Ho O O O O O O O O O O O O Ho Ho Ho Ho Ho Ho Ho Ho O O O O O O O O O O O O Ho Ho Ho Ho Ho Ho Ho Ho O O O O O O O O O O O O Ho Ho Ho Ho Ho Ho Ho Ho O O O O O O O O O O O O Ho Ho Ho Ho Ho Ho Ho Ho O O O O O O O O O O O O Ho Ho Ho Ho Ho Ho Ho Ho O O O O O O O O O O Ho Ho Ho Ho O O", "substrate_atoms": 168, "positions_from_the_learned_potential_A": [[-1.77, 11.1, 7.91], [3.54, 3.96, 8.06], [-0.0, 3.96, 8.06], [1.77, 4.56, 7.98], [-1.78, 7.88, 9.03], [0.33, 2.29, 9.34], [-3.88, 10.01, 9.34], [-1.77, 9.8, 9.34], [-0.33, 13.18, 9.54], [3.87, 5.46, 9.55], [1.77, 5.65, 9.59], [1.77, 7.57, 9.74], [5.32, 6.41, 9.98], [-5.32, 9.29, 10.08], [-1.77, 9.92, 11.3], [1.77, 5.05, 11.46], [5.32, 6.8, 11.69], [-5.32, 9.52, 11.81], [-1.77, 10.15, 13.04], [1.77, 5.43, 13.18], [-1.77, 11.88, 13.33], [5.32, 6.09, 13.51], [0.34, 6.39, 13.62], [3.21, 6.39, 13.62], [1.77, 1.99, 13.74], [-0.34, 9.4, 13.78], [-3.2, 9.4, 13.78], [1.77, 3.92, 14.08], [5.32, 7.02, 15.22], [-3.55, 7.79, 15.26], [-0.0, 0.07, 15.26], [-5.32, 8.55, 15.31], [-1.77, 11.66, 16.44], [0.34, 6.18, 16.74], [3.2, 6.18, 16.74], [5.32, 5.86, 16.78], [-0.34, 9.19, 16.91], [-3.21, 9.19, 16.91], [-5.32, 9.49, 17.02], [1.77, 3.69, 17.19], [-1.77, 10.15, 17.35], [1.77, 5.43, 17.49], [5.32, 6.0, 18.72], [-5.32, 8.89, 18.88], [-1.77, 10.52, 19.07], [1.77, 5.68, 19.22], [5.32, 6.25, 20.46], [-5.32, 9.25, 20.59], [-1.77, 7.99, 20.75], [-1.77, 9.92, 20.92], [0.34, 2.49, 21.03], [-3.89, 10.21, 21.03], [1.77, 5.82, 21.16], [-0.34, 13.22, 21.2], [3.89, 5.5, 21.2], [-5.32, 7.74, 21.5], [-1.77, 10.85, 22.63], [3.55, 3.89, 22.68], [-0.0, 3.89, 22.68], [1.77, 4.66, 22.73], [-1.77, 7.77, 23.86], [0.29, 2.24, 24.09], [-3.9, 9.86, 23.93], [-1.77, 9.69, 24.19], [-0.36, 12.99, 24.33], [3.83, 5.26, 24.37], [1.79, 5.66, 24.44], [1.93, 7.58, 24.32], [5.29, 6.23, 24.73], [-5.33, 9.18, 24.72], [-1.83, 9.85, 26.14], [1.78, 5.94, 26.5], [5.3, 6.59, 26.43], [-5.19, 9.59, 26.4], [-1.81, 10.15, 27.88], [1.76, 5.93, 28.24], [-1.46, 11.86, 28.13], [5.4, 6.04, 28.28], [1.61, 7.74, 28.88], [3.44, 5.97, 28.91], [1.89, 2.24, 28.26], [-0.56, 9.2, 28.7], [-3.35, 9.71, 28.64], [1.62, 4.14, 28.61], [-1.77, 3.38, 7.91], [-3.55, 3.96, 8.06], [-0.0, 11.68, 8.06], [1.77, 12.28, 7.98], [5.31, 7.88, 9.03], [0.33, 10.01, 9.34], [3.21, 10.01, 9.34], [-1.77, 2.07, 9.34], [-0.33, 5.46, 9.54], [-3.22, 5.46, 9.55], [1.77, 13.37, 9.59], [-5.32, 7.57, 9.74], [-1.78, 6.41, 9.98], [1.77, 9.29, 10.08], [-1.77, 2.2, 11.3], [1.77, 12.77, 11.46], [-1.77, 6.8, 11.69], [1.77, 9.52, 11.81], [-1.77, 2.43, 13.04], [1.77, 13.15, 13.18], [-1.77, 4.16, 13.33], [-1.77, 6.09, 13.51], [0.34, 14.11, 13.62], [-3.89, 6.39, 13.62], [1.77, 9.72, 13.74], [-0.34, 1.67, 13.78], [3.89, 9.4, 13.78], [1.77, 11.64, 14.08], [-1.77, 7.02, 15.22], [3.55, 7.79, 15.26], [-0.0, 7.79, 15.26], [1.77, 8.55, 15.31], [-1.77, 3.94, 16.44], [0.34, 13.9, 16.74], [-3.89, 6.18, 16.74], [-1.77, 5.86, 16.78], [-0.34, 1.47, 16.91], [3.89, 9.19, 16.91], [1.77, 9.49, 17.02], [1.77, 11.42, 17.19], [-1.77, 2.43, 17.35], [1.77, 13.15, 17.49], [-1.77, 6.0, 18.72], [1.77, 8.89, 18.88], [-1.77, 2.8, 19.07], [1.77, 13.4, 19.22], [-1.77, 6.25, 20.46], [1.77, 9.25, 20.59], [5.32, 7.99, 20.75], [-1.77, 2.19, 20.92], [0.34, 10.21, 21.03], [3.21, 10.21, 21.03], [-5.32, 5.82, 21.16], [-0.34, 5.5, 21.2], [-3.2, 5.5, 21.2], [1.77, 7.74, 21.5], [-1.77, 3.13, 22.63], [-3.55, 3.89, 22.68], [-0.0, 11.62, 22.68], [1.77, 12.38, 22.73], [5.32, 7.77, 23.86], [0.38, 9.98, 23.97], [3.31, 10.12, 24.31], [-1.76, 1.96, 24.25], [-0.27, 5.32, 24.38], [-3.17, 5.3, 24.33], [1.76, 13.23, 24.48], [-5.39, 7.44, 24.57], [-1.75, 6.25, 24.77], [1.8, 9.27, 24.75], [-1.52, 1.84, 26.37], [1.79, 12.73, 26.38], [-1.78, 6.52, 26.51], [1.49, 9.41, 26.45], [-1.64, 1.88, 28.11], [1.81, 12.95, 28.12], [-1.51, 3.64, 28.6], [-1.83, 5.52, 28.17], [0.54, 14.1, 28.62], [-3.68, 5.81, 28.64], [1.56, 9.59, 28.34], [0.17, 1.7, 28.87], [3.67, 9.58, 28.47], [1.48, 11.41, 28.9], [-2.29, 11.15, 52.57], [-4.15, 5.53, 52.56], [-4.4, 7.25, 51.4], [-0.58, 10.93, 51.41], [3.33, 11.73, 51.14], [3.31, 3.72, 51.11], [1.2, 11.7, 50.35], [3.15, 5.8, 50.33], [-3.7, 9.16, 50.43], [-1.76, 3.87, 50.15], [-6.16, 7.45, 50.18], [-0.32, 9.18, 50.21], [1.51, 3.57, 49.7], [3.23, 9.71, 49.99], [-1.97, 11.52, 49.79], [-3.77, 5.85, 49.83], [-2.06, 9.41, 48.85], [1.56, 5.55, 48.87], [5.08, 9.76, 48.94], [1.33, 13.37, 48.82], [-2.01, 5.35, 48.62], [4.76, 5.86, 48.89], [1.37, 9.75, 48.88], [-5.44, 9.26, 48.89], [1.61, 7.72, 47.83], [-0.14, 1.87, 47.68], [-2.17, 7.42, 47.78], [-0.54, 13.27, 47.66], [-2.38, 3.58, 47.41], [1.8, 11.56, 47.47], [-3.8, 9.82, 47.44], [3.21, 5.32, 47.46], [-5.44, 7.38, 47.37], [-0.14, 5.41, 47.37], [-0.43, 9.73, 47.28], [4.8, 7.78, 47.66], [6.75, 7.58, 46.49], [-0.27, 7.6, 46.56], [3.08, 7.33, 46.21], [-0.09, 11.67, 46.18], [-3.67, 7.86, 46.16], [-0.46, 3.43, 46.16], [3.26, 3.71, 45.85], [3.26, 11.43, 45.76], [1.27, 3.88, 44.93], [-4.0, 5.89, 45.07], [3.42, 9.26, 45.07], [-1.84, 11.26, 44.93], [-1.75, 7.69, 44.88], [1.17, 7.45, 44.88], [-0.32, 1.45, 44.87], [-0.26, 13.69, 44.88], [1.37, 11.28, 44.5], [-4.0, 9.43, 44.61], [-1.95, 3.86, 44.5], [3.42, 5.71, 44.62], [5.03, 9.5, 43.52], [1.48, 13.36, 43.52], [-2.06, 9.5, 43.52], [1.49, 5.64, 43.52], [-1.87, 13.07, 43.46], [-2.26, 5.93, 43.57], [1.29, 2.07, 43.46], [1.68, 9.22, 43.57], [-5.49, 7.72, 42.53], [-0.13, 9.57, 42.42], [4.92, 7.42, 42.53], [-0.45, 5.57, 42.42], [-2.37, 11.31, 42.15], [1.79, 3.83, 42.15], [3.28, 9.83, 42.16], [-3.86, 5.31, 42.16], [1.7, 7.4, 42.1], [-0.13, 13.12, 41.96], [-0.45, 2.02, 41.96], [-2.28, 7.74, 42.1], [-0.29, 7.57, 41.18], [6.8, 7.57, 41.27], [-4.03, 7.29, 40.88], [-0.09, 3.99, 40.89], [3.45, 7.85, 40.88], [-0.49, 11.15, 40.89], [3.26, 11.43, 40.59], [3.26, 3.71, 40.5], [1.27, 11.6, 39.67], [3.09, 5.89, 39.81], [-3.67, 9.26, 39.81], [-1.84, 3.54, 39.67], [5.34, 7.69, 39.62], [-5.92, 7.45, 39.62], [-0.32, 9.17, 39.61], [-0.26, 5.97, 39.61], [1.37, 3.56, 39.24], [3.1, 9.43, 39.35], [-1.95, 11.59, 39.24], [-3.67, 5.71, 39.35], [-2.06, 9.5, 38.25], [1.48, 5.64, 38.25], [5.03, 9.5, 38.25], [1.49, 13.36, 38.25], [-1.87, 5.35, 38.2], [4.84, 5.93, 38.31], [1.29, 9.79, 38.2], [-5.41, 9.22, 38.31], [1.6, 7.72, 37.27], [-0.13, 1.85, 37.16], [-2.18, 7.42, 37.27], [-0.45, 13.29, 37.16], [-2.37, 3.59, 36.89], [1.79, 11.56, 36.89], [-3.81, 9.83, 36.9], [3.23, 5.31, 36.9], [-5.39, 7.4, 36.84], [-0.13, 5.4, 36.7], [-0.45, 9.75, 36.7], [4.81, 7.74, 36.84], [6.8, 7.59, 35.9], [-0.26, 7.56, 35.99], [3.06, 7.31, 35.58], [-0.11, 11.69, 35.55], [-3.65, 7.84, 35.6], [-0.47, 3.42, 35.6], [3.32, 3.71, 35.26], [3.26, 11.44, 35.2], [1.32, 3.89, 34.43], [-3.95, 5.9, 34.35], [3.4, 9.28, 34.54], [-1.82, 11.26, 34.1], [-1.73, 7.7, 34.33], [1.17, 7.41, 34.34], [-0.34, 1.46, 34.36], [-0.24, 13.71, 34.3], [1.38, 11.32, 33.96], [-3.96, 9.42, 34.11], [-1.93, 3.89, 33.95], [3.5, 5.74, 34.05], [5.0, 9.53, 32.93], [1.41, 13.42, 32.89], [-2.11, 9.29, 32.84], [1.58, 5.59, 32.91], [-1.78, 13.21, 32.82], [-2.09, 5.97, 33.03], [1.32, 2.03, 32.93], [1.63, 9.25, 32.95], [-5.56, 7.73, 32.07], [-0.21, 9.4, 31.85], [5.01, 7.48, 31.84], [-0.37, 5.49, 31.76], [1.92, 3.77, 31.64], [3.27, 9.77, 31.62], [1.77, 7.34, 31.56], [-0.14, 13.26, 31.42], [-0.45, 2.1, 31.49], [-2.26, 7.53, 31.54], [-0.25, 7.6, 30.57], [6.99, 7.65, 30.61], [0.15, 3.85, 30.33], [3.44, 8.04, 30.31], [5.36, 7.86, 29.0], [-0.1, 5.92, 28.97]], "relaxed_positions_A": [[-1.77, 11.1, 7.91], [3.54, 3.96, 8.06], [-0.0, 3.96, 8.06], [1.77, 4.56, 7.98], [-1.78, 7.88, 9.03], [0.33, 2.29, 9.34], [-3.88, 10.01, 9.34], [-1.77, 9.8, 9.34], [-0.33, 13.18, 9.54], [3.87, 5.46, 9.55], [1.77, 5.65, 9.59], [1.77, 7.57, 9.74], [5.32, 6.41, 9.98], [-5.32, 9.29, 10.08], [-1.77, 9.92, 11.3], [1.77, 5.05, 11.46], [5.32, 6.8, 11.69], [-5.32, 9.52, 11.81], [-1.77, 10.15, 13.04], [1.77, 5.43, 13.18], [-1.77, 11.88, 13.33], [5.32, 6.09, 13.51], [0.34, 6.39, 13.62], [3.21, 6.39, 13.62], [1.77, 1.99, 13.74], [-0.34, 9.4, 13.78], [-3.2, 9.4, 13.78], [1.77, 3.92, 14.08], [5.32, 7.02, 15.22], [-3.55, 7.79, 15.26], [0.0, 0.07, 15.26], [-5.32, 8.55, 15.31], [-1.77, 11.66, 16.44], [0.34, 6.18, 16.74], [3.2, 6.18, 16.74], [5.32, 5.86, 16.78], [-0.34, 9.19, 16.91], [-3.21, 9.19, 16.91], [-5.32, 9.49, 17.02], [1.77, 3.69, 17.19], [-1.77, 10.15, 17.35], [1.77, 5.43, 17.49], [5.32, 6.0, 18.72], [-5.32, 8.89, 18.88], [-1.77, 10.52, 19.07], [1.77, 5.68, 19.22], [5.32, 6.25, 20.46], [-5.32, 9.25, 20.59], [-1.77, 7.99, 20.75], [-1.77, 9.92, 20.92], [0.34, 2.49, 21.03], [-3.89, 10.21, 21.03], [1.77, 5.82, 21.16], [-0.34, 13.22, 21.2], [3.89, 5.5, 21.2], [-5.32, 7.74, 21.5], [-1.77, 10.85, 22.63], [3.55, 3.89, 22.68], [0.0, 3.89, 22.68], [1.77, 4.66, 22.73], [-1.77, 7.77, 23.86], [0.3, 2.22, 24.04], [-3.9, 9.84, 23.89], [-1.77, 9.69, 24.19], [-0.36, 12.98, 24.31], [3.85, 5.25, 24.35], [1.79, 5.65, 24.45], [1.94, 7.58, 24.31], [5.3, 6.23, 24.72], [-5.32, 9.2, 24.72], [-1.82, 9.85, 26.13], [1.79, 5.92, 26.49], [5.32, 6.58, 26.42], [-5.19, 9.74, 26.37], [-1.82, 10.14, 27.88], [1.76, 5.92, 28.23], [-1.48, 11.84, 28.15], [5.42, 6.03, 28.29], [1.61, 7.72, 28.88], [3.45, 5.96, 28.89], [1.87, 2.24, 28.26], [-0.58, 9.18, 28.71], [-3.36, 9.68, 28.61], [1.6, 4.13, 28.63], [-1.77, 3.38, 7.91], [-3.55, 3.96, 8.06], [-0.0, 11.68, 8.06], [1.77, 12.28, 7.98], [5.31, 7.88, 9.03], [0.33, 10.01, 9.34], [3.21, 10.01, 9.34], [-1.77, 2.07, 9.34], [-0.33, 5.46, 9.54], [-3.22, 5.46, 9.55], [1.77, 13.37, 9.59], [-5.32, 7.57, 9.74], [-1.78, 6.41, 9.98], [1.77, 9.29, 10.08], [-1.77, 2.2, 11.3], [1.77, 12.77, 11.46], [-1.77, 6.8, 11.69], [1.77, 9.52, 11.81], [-1.77, 2.43, 13.04], [1.77, 13.15, 13.18], [-1.77, 4.16, 13.33], [-1.77, 6.09, 13.51], [0.34, 14.11, 13.62], [-3.89, 6.39, 13.62], [1.77, 9.72, 13.74], [-0.34, 1.67, 13.78], [3.89, 9.4, 13.78], [1.77, 11.64, 14.08], [-1.77, 7.02, 15.22], [3.55, 7.79, 15.26], [0.0, 7.79, 15.26], [1.77, 8.55, 15.31], [-1.77, 3.94, 16.44], [0.34, 13.9, 16.74], [-3.89, 6.18, 16.74], [-1.77, 5.86, 16.78], [-0.34, 1.47, 16.91], [3.89, 9.19, 16.91], [1.77, 9.49, 17.02], [1.77, 11.42, 17.19], [-1.77, 2.43, 17.35], [1.77, 13.15, 17.49], [-1.77, 6.0, 18.72], [1.77, 8.89, 18.88], [-1.77, 2.8, 19.07], [1.77, 13.4, 19.22], [-1.77, 6.25, 20.46], [1.77, 9.25, 20.59], [5.32, 7.99, 20.75], [-1.77, 2.19, 20.92], [0.34, 10.21, 21.03], [3.21, 10.21, 21.03], [-5.32, 5.82, 21.16], [-0.34, 5.5, 21.2], [-3.2, 5.5, 21.2], [1.77, 7.74, 21.5], [-1.77, 3.13, 22.63], [-3.55, 3.89, 22.68], [0.0, 11.62, 22.68], [1.77, 12.38, 22.73], [5.32, 7.77, 23.86], [0.38, 9.96, 23.94], [3.3, 10.12, 24.3], [-1.75, 1.96, 24.27], [-0.28, 5.3, 24.37], [-3.17, 5.29, 24.31], [1.76, 13.24, 24.49], [-5.37, 7.44, 24.67], [-1.75, 6.25, 24.76], [1.79, 9.26, 24.74], [-1.52, 1.86, 26.34], [1.76, 12.7, 26.37], [-1.79, 6.52, 26.5], [1.47, 9.4, 26.44], [-1.64, 1.87, 28.09], [1.79, 12.93, 28.12], [-1.52, 3.62, 28.61], [-1.82, 5.51, 28.17], [0.54, 14.09, 28.63], [-3.69, 5.77, 28.61], [1.57, 9.56, 28.34], [0.17, 1.67, 28.83], [3.67, 9.55, 28.45], [1.47, 11.38, 28.89], [-2.29, 11.15, 52.44], [-4.15, 5.53, 52.43], [-4.4, 7.25, 51.27], [-0.58, 10.93, 51.28], [3.33, 11.73, 51.01], [3.31, 3.72, 50.98], [1.2, 11.7, 50.22], [3.15, 5.8, 50.2], [-3.7, 9.17, 50.29], [-1.76, 3.87, 50.02], [-6.16, 7.45, 50.05], [-0.32, 9.18, 50.08], [1.51, 3.57, 49.57], [3.23, 9.71, 49.86], [-1.97, 11.52, 49.65], [-3.77, 5.85, 49.69], [-2.06, 9.42, 48.72], [1.57, 5.56, 48.74], [5.08, 9.76, 48.8], [1.34, 13.38, 48.69], [-2.01, 5.35, 48.49], [4.76, 5.86, 48.76], [1.37, 9.75, 48.75], [-5.44, 9.26, 48.76], [1.61, 7.72, 47.7], [-0.14, 1.88, 47.55], [-2.17, 7.42, 47.65], [-0.54, 13.27, 47.53], [-2.38, 3.59, 47.28], [1.8, 11.56, 47.34], [-3.8, 9.82, 47.3], [3.21, 5.32, 47.33], [-5.44, 7.39, 47.24], [-0.14, 5.41, 47.24], [-0.43, 9.73, 47.15], [4.8, 7.78, 47.53], [6.75, 7.58, 46.36], [-0.27, 7.6, 46.42], [3.08, 7.33, 46.08], [-0.09, 11.67, 46.05], [-3.67, 7.87, 46.02], [-0.46, 3.43, 46.03], [3.26, 3.71, 45.72], [3.26, 11.44, 45.63], [1.27, 3.88, 44.8], [-4.0, 5.89, 44.94], [3.42, 9.26, 44.94], [-1.84, 11.26, 44.8], [-1.75, 7.7, 44.75], [1.18, 7.45, 44.75], [-0.32, 1.45, 44.74], [-0.26, 13.7, 44.74], [1.37, 11.28, 44.37], [-3.99, 9.43, 44.48], [-1.95, 3.87, 44.37], [3.42, 5.71, 44.48], [5.03, 9.5, 43.39], [1.48, 13.37, 43.38], [-2.06, 9.5, 43.39], [1.49, 5.64, 43.39], [-1.87, 13.08, 43.33], [-2.26, 5.93, 43.44], [1.29, 2.07, 43.33], [1.68, 9.22, 43.44], [-5.49, 7.73, 42.4], [-0.13, 9.57, 42.29], [4.92, 7.42, 42.4], [-0.45, 5.57, 42.29], [-2.37, 11.31, 42.02], [1.8, 3.84, 42.02], [3.29, 9.84, 42.03], [-3.86, 5.31, 42.03], [1.7, 7.4, 41.97], [-0.13, 13.12, 41.83], [-0.45, 2.03, 41.83], [-2.28, 7.75, 41.97], [-0.29, 7.57, 41.05], [6.8, 7.57, 41.14], [-4.03, 7.3, 40.75], [-0.09, 3.99, 40.76], [3.45, 7.85, 40.75], [-0.49, 11.15, 40.76], [3.26, 11.44, 40.46], [3.26, 3.71, 40.37], [1.27, 11.61, 39.54], [3.09, 5.89, 39.68], [-3.67, 9.26, 39.68], [-1.84, 3.54, 39.54], [5.34, 7.7, 39.49], [-5.92, 7.45, 39.49], [-0.32, 9.17, 39.48], [-0.26, 5.98, 39.48], [1.37, 3.56, 39.11], [3.1, 9.43, 39.22], [-1.95, 11.59, 39.11], [-3.67, 5.71, 39.22], [-2.06, 9.5, 38.12], [1.48, 5.64, 38.12], [5.03, 9.5, 38.12], [1.49, 13.37, 38.12], [-1.87, 5.36, 38.07], [4.84, 5.93, 38.18], [1.29, 9.79, 38.07], [-5.41, 9.22, 38.18], [1.6, 7.73, 37.14], [-0.13, 1.85, 37.03], [-2.17, 7.42, 37.14], [-0.45, 13.3, 37.02], [-2.37, 3.59, 36.76], [1.8, 11.56, 36.76], [-3.81, 9.84, 36.76], [3.23, 5.31, 36.76], [-5.39, 7.4, 36.71], [-0.13, 5.4, 36.57], [-0.45, 9.75, 36.57], [4.81, 7.75, 36.71], [6.79, 7.6, 35.81], [-0.26, 7.56, 35.9], [3.06, 7.3, 35.49], [-0.1, 11.69, 35.45], [-3.64, 7.85, 35.5], [-0.48, 3.43, 35.5], [3.33, 3.71, 35.16], [3.26, 11.44, 35.09], [1.33, 3.88, 34.37], [-3.94, 5.9, 34.27], [3.4, 9.29, 34.46], [-1.81, 11.27, 34.01], [-1.72, 7.7, 34.24], [1.17, 7.42, 34.25], [-0.34, 1.47, 34.28], [-0.24, 13.72, 34.21], [1.38, 11.32, 33.86], [-3.94, 9.43, 34.02], [-1.94, 3.88, 33.85], [3.5, 5.74, 33.97], [5.01, 9.53, 32.87], [1.4, 13.43, 32.84], [-2.08, 9.28, 32.79], [1.57, 5.59, 32.88], [-1.78, 13.21, 32.77], [-2.1, 5.99, 32.97], [1.31, 2.04, 32.88], [1.65, 9.24, 32.91], [-5.59, 7.73, 32.06], [-0.19, 9.37, 31.82], [5.02, 7.49, 31.81], [-0.36, 5.52, 31.73], [1.89, 3.78, 31.6], [3.27, 9.75, 31.56], [1.8, 7.32, 31.53], [-0.14, 13.28, 31.36], [-0.45, 2.11, 31.44], [-2.25, 7.54, 31.49], [-0.23, 7.58, 30.57], [6.97, 7.66, 30.61], [0.13, 3.88, 30.34], [3.45, 8.02, 30.29], [5.35, 7.85, 29.0], [-0.11, 5.92, 28.96]], "largest_force_eV_per_A": 0.052}, "notes_on_the_results": {"warnings": ["Ho₂O₃'s bare levels, and so the dipole, are those of its partly filled plane, and may be far from a real surface's. So may the line-up, where the crystals hardly bond.", "The joined cell has rearranged, moving an atom of O in Zn₃Mo₂O₉ by 1.9 Å, and another search could end elsewhere.", "Alone, the slab of Zn₃Mo₂O₉ has rearranged, moving an atom of O by 1.8 Å, much as in the joined cell. Its bare levels are that slab's, and the work is measured against it."]}, "run_times": ["structure search with the learned potential PET-MAD and D3 (328 atoms): 2,569 s on 16 vCPUs (AMD EPYC).", "r²SCAN+rVV10 potentials and edges of a bulk crystal in our DFT code, 2 runs (28 to 40 atoms): 9 to 13 s each on 16 vCPUs (AMD EPYC, Intel Xeon).", "HSE06 band edges of a bulk crystal in our DFT code (28 atoms): 12 s on 60 vCPUs (AMD EPYC).", "HSE06 band edges of a bulk crystal in our DFT code (40 atoms): 229 s on 60 vCPUs (Intel Xeon).", "r²SCAN+rVV10 relaxation of a slab in our DFT code, 9 runs (160 to 328 atoms): 111 to 4,047 s each on 16 vCPUs (AMD EPYC, Intel Xeon).", "r²SCAN+rVV10 single point of a slab in our DFT code, 7 runs (160 to 328 atoms): 59 to 825 s each on 16 vCPUs (AMD EPYC, Intel Xeon)."]}